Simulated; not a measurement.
{"formula": "SrSb2F12", "space_group": "P-1", "property": "effective masses", "method": {"name": "r²SCAN+rVV10 without spin–orbit coupling or phonons, as the bare bands' conductivity masses, averaged over each edge's carriers at 300 K", "program": "The DFT code and BoltzTraP2 26.3.1", "known_error": "We have no test on bands as narrow as its holes', whose masses depend strongly on the functional, and whose real carriers often hop as small polarons, while in our tests the electrons' masses of 12 semiconductors were 8% off HSE06's."}, "notes": ["A carrier's mass is the harmonic mean over directions.", "The distance to the next band is the least at one k-point, among the states within 0.1 eV of the edge.", "Values are capped at 50 mₑ. A heavier mass is only rough, and the interpolation's noise can make it far too light.", "Coordinates of k are in the reciprocal axes of the conventional cell.", "The remaining notes are on the crystal's structure and ground state.", "The gap of a halide in r²SCAN+rVV10 is typically 25 to 35% too narrow, by our tests."], "caution": "The crystal's structure or ground state is in some doubt; see the notes after the results.", "structure": {"cell": {"a": 4.785, "b": 4.815, "c": 8.762, "alpha": 100.92, "beta": 91.37, "gamma": 97.77}, "sites": [["Sr", "1a", 0, 0, 0], ["Sb", "2i", 0.4113, 0.3062, 0.7246], ["F", "2i", 0.1704, 0.9541, 0.717], ["F", "2i", 0.1295, 0.4531, 0.8615], ["F", "2i", 0.2404, 0.4049, 0.555], ["F", "2i", 0.3559, 0.3358, 0.2115], ["F", "2i", 0.3041, 0.8594, 0.3832], ["F", "2i", 0.4425, 0.7946, 0.0872]], "relaxed_in": "r²SCAN+rVV10", "starting_structure": "a guess, made by putting other elements into another crystal's structure, and relaxing or resizing it with learned potentials"}, "values": {"electron_mass_mₑ": 0.77, "electron_masses_by_direction_mₑ": {"at 2° from [10−1]": 0.76, "at 29° from [111]": 0.77, "at 21° from [1−10]": 0.79}, "electron_mass_within_layers_mₑ": 0.78, "electron_density_of_states_mass_mₑ": 0.76, "effective_density_of_conduction_states_at_300_K_per_cm3": 1.6e+19, "conduction_bottom_at": "Γ", "distance_to_the_next_conduction_band_eV": 0.97, "hole_mass_mₑ": 19, "hole_masses_by_direction_mₑ": {"at 4° from the normal to the bc plane": 8.7, "at 5° from b": 32, "at 3° from the normal to the ab plane": "over 50"}, "hole_mass_within_layers_mₑ": 14, "hole_density_of_states_mass_mₑ": 19, "effective_density_of_valence_states_at_300_K_per_cm3": 2.1e+21, "valence_top_at": "zone-boundary point k = (0, 0, 0.5)", "distance_to_the_next_valence_band_eV": 0.0}, "ground_state": {"method": "r²SCAN+rVV10", "program": "dft", "energy_above_hull_meV_per_atom": 0, "magnetic_order": "none"}, "notes_on_the_results": {"notes": ["The valence band comes within 0.02 eV of its top at Γ too.", "Holes, whose edge lies at the zone-boundary point k = (0, 0, 0.5): 8.70 mₑ at 4° from the normal to the bc plane, 32.0 at 5° from b and 84 at 3° from the normal to the ab plane, with a harmonic mean of 19.0. Within the layers the mass runs from 8.70 mₑ at 4° from a to 32.0 at 4° from b, with a harmonic mean of 13.7. Their band comes within 0.02 eV of that edge at Γ, where the gap counts as direct. Their density-of-states mass, with all bands and valleys, is 18.9 mₑ. At the edge's own wavevector, the next band lies 0.14 eV lower. Among the states within 0.1 eV of the edge, that vertical distance falls to zero.", "The remaining notes are on the crystal's structure and ground state.", "The crystal's relaxation moved far from the starting structure."]}, "run_times": {"this_property": ["r²SCAN+rVV10 single point with band energies, 5 runs (15 atoms, 48 k-points): from 8 s (bands at 204 k-points) to 32 s (bands at 320 k-points) on 16 vCPUs (AMD EPYC), summing to 76 s.", "BoltzTraP2, band interpolation and Boltzmann transport (15 atoms, 9 bands, 614 irreducible k-points): 11 s on 4 vCPUs (AMD EPYC).", "Together these used 21 vCPU-minutes."]}}